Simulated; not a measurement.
{"what": "One Br atom of 25 eV hits a rearranged form of amorphous Si₃N₄ with F and NH, along the normal, as an ion from a plasma would", "aimed_at": "point 1 of an evenly scattered sequence", "series": "Other records change one of the energy, the projectile, the angle, the aim and the surface.", "method": "Born–Oppenheimer dynamics on r²SCAN forces from plane-wave PAW DFT in VASP, at a cutoff of 400 eV, with the PAW files Si_GW, N_GW_new, H_GW, F_GW_new and Br_GW, the Γ point, Gaussian smearing of 0.08 eV and no dipole correction. Our script moved the atoms by velocity Verlet, with a varying time step. The slab was relaxed in r²SCAN, to forces of 0.02 eV/Å, and starts at rest, with no thermal or zero-point motion. The Br arrives as a neutral atom with 25 eV far from the surface, and stands for an ion that has been neutralised on its way in. It starts spin-polarised, and the total spin is free to change. The atoms at the slab's back are on weak springs, with friction and a mass of at least 16 daltons, so that they take up the shock as a deep solid would. Atoms over 6.1 Å to the side of the first contact have a weaker friction, which takes up what would have spread sideways, unless the projectile has touched them or they're off their sites. Spin-polarised states are tried as atoms come loose. They're also tried every 70 steps while a bond is broken. From 163 fs on, up to 32 more trials come every four steps while a recoil of B, C, N, O, S, Se, Mo or W that has been torn from its bonds has no moment, or has come back with a high spin (when a lower one is tried), and up to 20 of them every ten steps while a bond is broken and there's no spin. A torn recoil counts as loose. If a trial's state is lower, and the atom or group that gains the moment is loose, that gets the difference back as motion, having been pulled back by too high a state. Otherwise the difference is lost. Whatever comes clear of the slab is taken out of the cell, and its energy is corrected for the rest of its way by calculating it and the slab apart. The run ends 60 fs after the last atom had 1 eV or was on its way out, or at a limit of time or steps. It goes on for up to 510 fs after the hardest collision while a halogen, or a projectile heavier than He, is driven in and most of the energy is potential, since it may then rebound. If a bond has changed, an atom other than H is over 2 Å from its place, or the slab has gained or lost an atom, it's then relaxed with its back held, which is a sudden quench.", "surface": "The slab was cut from a glass that learned NEP potentials quenched from the melt, and that r²SCAN+rVV10 relaxed to zero stress. Its lower part is held, and the cut bonds there are capped with H. The learned PET-MAD-S 1.6 annealed both the glass and the slab's top, and r²SCAN+rVV10 then chose among several forms. This is one patch of 1.2 nm² of one glass, whose sites differ from each other and from other patches'. Its top has tetrahedra that share an edge, which may be unusually reactive. All that, and any count in its name, describes the surface as it was first made. A further search with nothing added, on learned potentials and then in DFT, found a rearranged form, which is the start here. Its energy against the first, in eV a cell, is -0.44 in r²SCAN+rVV10, -0.82 in RPBE and -0.46 in rev-vdW-DF2. Back bonds broken: 2 Si–N. New ones: 2 Si–N. Pairs of tetrahedra that share an edge, which may be unusually reactive: 6, against 5 at first. A real surface needn't have this form. For this impact it was repeated sideways, to 2 times the area. The cell is Si₆₂N₈₂F₁₀H₃₆, over 233 Å², and 8.8 Å thick. Here only 54 atoms count as its back, and the rest are free.", "known_errors": "This is one trajectory, and no yield or mean. The first collision changes smoothly with the aim and the energy, but what leaves and what damage stays can change wholly with a shift of a few tenths of an Å, as a real surface's vibrations would bring. The surface is undamaged, where one under a plasma is soon disordered. The electrons stay in their ground state, so an ion's neutralisation energy and any heating of the electrons are left out. Along the part of its path that lies no more than 1 Å outside the slab, Lindhard and Scharff's formula puts the projectile's loss to them at 1.0 eV (4% of its energy), which is only a rough guide for so slow an atom, and ignores the slab's gap, which should lessen it. The usual cells' sizes and frictions were tested with the learned potential NEP89 and a ZBL repulsion, on 780 impacts of Ar at 25 to 75 eV on 13 surfaces, against cells of about 800 to 1,500 atoms, which for the amorphous ones were wider but no deeper. The projectile's fate was the same in 97%, and the energy that it kept differed by a mean 0.4% of the impact's. Where either cell lost an atom off its top, both lost as many in about 70%. The counts of broken bonds differed by 28% of their mean. This sort of impact hasn't been checked against measurements.", "doubts": ["Some of these results are doubtful; see the notes after them."], "depths": "Depths count down from the host's top, which is the highest atom of its own elements in the slab at rest, outside any loose molecule, and are negative above that. Bonds are judged by distance.", "first_atoms_near_the_line_of_flight_in_r²SCAN": [{"atom": "H", "depth_Å": -0.65, "off_the_line_by_Å": 1.77, "bonded_to": "1 N", "its_shortest_bond_Å": 1.01, "Bader_charge_e": 0.51}, {"atom": "N", "depth_Å": 0.0, "off_the_line_by_Å": 1.3, "bonded_to": "2 Si and 1 H", "its_shortest_bond_Å": 1.01, "Bader_charge_e": -2.01}, {"atom": "Si", "depth_Å": 1.37, "off_the_line_by_Å": 0.42, "bonded_to": "4 N", "its_shortest_bond_Å": 1.68, "Bader_charge_e": 3.08}, {"atom": "N", "depth_Å": 0.98, "off_the_line_by_Å": 1.44, "bonded_to": "2 Si and 1 H", "its_shortest_bond_Å": 1.02, "Bader_charge_e": -2.07}], "outcome_in_r²SCAN": "The Br stays, and once relaxed lies 1.6 Å above the host's top, 2.56 Å from the nearest H. Nothing leaves within 500 fs. Once relaxed, the slab's remaining atoms are within 0.8 Å of their places, and no bond between them is broken or new.", "the_trajectory_in_r²SCAN": {"fs": 500, "steps": 400, "the_projectile's_greatest_depth_Å": 0.84, "its_closest_approaches_Å": {"F": 2.71, "H": 1.99, "N": 1.86, "Si": 1.77}, "greatest_kinetic_energy_of_one_of_the_slab's_atoms_eV": {"Si": {"in_the_trajectory": 5.03, "from_a_head-on_collision_of_two_free_atoms": 19.24}, "N": {"in_the_trajectory": 3.0, "from_a_head-on_collision_of_two_free_atoms": 12.69}, "F": {"in_the_trajectory": 0.85, "from_a_head-on_collision_of_two_free_atoms": 15.52}, "H": {"in_the_trajectory": 0.54, "from_a_head-on_collision_of_two_free_atoms": 1.23}}, "where_the_energy_is_at_the_end_eV": {"the_motion_of_all_that_left": 0.0, "the_motion_of_all_that_stayed": 5.23, "potential_energy": 4.84, "taken_up_by_friction": 15.28, "lost_by_the_total's_error": -0.35}, "some_steps": {"columns": ["fs", "the projectile's depth, Å", "its kinetic energy, eV", "its nearest atom, Å", "the slab's kinetic energy, eV", "the potential energy, eV"], "rows": [[1.2, -3.31, 25.15, "H 3.19", 0.0, -0.15], [9.2, -2.68, 25.3, "H 2.68", 0.01, -0.31], [17.3, -2.05, 25.2, "H 2.32", 0.04, -0.23], [25.4, -1.43, 23.29, "N 1.97", 0.38, 1.34], [35.1, -0.74, 17.85, "N 1.91", 2.76, 4.4], [46.0, -0.12, 9.29, "Si 1.78", 6.6, 9.13], [47.3, -0.06, 8.08, "Si 1.77", 7.28, 9.66], [67.6, 0.43, 1.62, "H 2.15", 12.78, 10.59], [148.0, 0.76, 0.94, "Si 2.31", 8.65, 12.9], [269.7, -0.73, 0.54, "H 2.74", 7.58, 9.85], [390.7, -2.04, 0.49, "N 2.80", 5.18, 7.78], [470.8, -2.75, 0.23, "N 3.10", 5.66, 5.21]]}}, "the_hardest_collision": {"about": "The step with the greatest force on the projectile, before anything had left. Its potential energy counts from the slab at rest and the projectile far away, and is a single point in each method on r²SCAN's structures.", "fs": 47.3, "depth_Å": -0.06, "nearest_atom": "Si", "distance_Å": 1.77, "r²SCAN_force_eV_per_Å": 23.4, "the_projectile's_kinetic_energy_eV": 8.08, "potential_energy_eV": {"r²SCAN": 9.65, "r²SCAN+rVV10": 9.42, "PBEsol": 8.94, "RPBE": 10.37}, "the_methods'_spread": "1.43 eV, which is 6% of the impact's energy", "potential_energy_in_tests_eV": {"r²SCAN with a cutoff of 600 eV": 9.65}}, "afterwards": {"about": "The slab was relaxed in r²SCAN to forces of 0.06 eV/Å, which can leave a few tenths of an eV of strain. The lasting energy is that of this slab over the untouched slab's and the free projectile's. The other methods' are single points on r²SCAN's structures.", "lasting_energy_eV (negative is downhill)": {"r²SCAN": -0.66, "r²SCAN+rVV10": -0.8, "PBEsol": -0.79, "RPBE": -0.4}, "methods_on_its_sign": "they agree", "net_moment_before_and_after_μB": [0.0, 1.0], "the_projectile's_place": "-0.03 1.36 1.57"}, "starting_structure": {"about": "36 atoms at and beneath the first contact, relaxed in r²SCAN. All places are in Cartesian Å, with x and y from the aim, and z from the host's top. The line of flight crosses x = y = 0 at z = 2.67.", "cell": [[-10.136, 10.854, 0.0], [-11.321, -10.854, 0.0], [0.0, 0.0, 22.8]], "r²SCAN_gap_on_these_k-points_eV": 4.48, "atoms": ["H 1.49 -0.95 0.65", "F 1.66 3.99 0.63", "F -4.29 2.34 0.61", "N 1.28 -0.20 0.00", "F 1.65 -3.77 -0.33", "F -3.66 -1.54 -0.37", "H -2.06 2.84 -0.58", "N 3.06 2.09 -0.68", "H -1.74 0.68 -0.75", "Si 2.14 3.57 -0.82", "Si -4.23 2.18 -0.97", "N -1.41 -0.26 -0.98", "H -1.80 -3.53 -0.99", "Si 2.36 0.56 -1.05", "N -2.57 2.37 -1.32", "Si 0.22 -0.36 -1.37", "Si -2.55 -1.38 -1.52", "N -1.79 -2.87 -1.76", "Si 1.78 -4.44 -1.78", "N 0.68 3.47 -1.82", "Si 4.31 1.95 -1.86", "N 3.39 -0.63 -1.93", "N 1.11 0.87 -2.20", "N 0.69 -1.73 -2.31", "N 0.16 -4.61 -2.41", "Si -0.39 -2.98 -2.75", "N 2.69 -3.32 -2.77", "Si -2.07 2.64 -2.95", "Si 2.30 -1.60 -2.96", "N -3.25 -0.99 -3.03", "Si 0.71 2.27 -3.12", "N 3.44 1.85 -3.31", "N -0.81 1.72 -3.71", "N -0.60 -2.65 -4.40", "N 2.69 -0.82 -4.55", "Si -1.13 1.01 -5.31"]}, "notes_on_the_results": {"doubts": ["The run reached its limit of steps at 500 fs, while an atom was still fast or loose or might rebound, so more might yet have happened."]}, "run_times": ["r²SCAN relaxation in VASP, 2 runs (190 atoms): 3,212 to 3,741 s each on 32 vCPUs (AMD EPYC, Intel Xeon).", "single points of a free atom or molecule in VASP, in several spin states (r²SCAN), 2 runs (1 atoms): 69 s each on 16 vCPUs (AMD EPYC).", "a leg of a r²SCAN trajectory in VASP, 10 runs (191 atoms): 2,352 to 7,546 s each on 32 vCPUs (AMD EPYC, Intel Xeon).", "single points in VASP (r²SCAN, r²SCAN+rVV10, PBEsol, RPBE), 3 runs (190 to 191 atoms): 456 to 925 s each on 32 vCPUs (AMD EPYC, Intel Xeon).", "single points of a free atom or molecule in VASP, in several spin states (r²SCAN, r²SCAN+rVV10, PBEsol, RPBE) (1 atoms): 70 s on 16 vCPUs (AMD EPYC).", "r²SCAN relaxation in VASP, after an impact (191 atoms): 5,841 s on 32 vCPUs (AMD EPYC).", "r²SCAN single point in VASP, with Bader's charges by critic2 (190 atoms): 361 s on 32 vCPUs (AMD EPYC).", "single point in VASP (r²SCAN), 2 runs (190 to 191 atoms): 292 to 707 s each on 32 vCPUs (AMD EPYC)."]}